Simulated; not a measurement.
{"formula": "CmBr2Cl", "space_group": "Pm", "property": "orbital make-up of the electronic states", "method": {"name": "r²SCAN+rVV10, with Löwdin's projections of the states", "program": "our DFT code", "known_error": "In our tests on 61 crystals, our DFT code and VASP agreed within 0.05 eV on a centre and 1 point on a share nine times in ten, but another choice of orbitals often changes a share by 10 to 60% of itself, and typically moves a centre by 0.1 eV, or by 0.3 for an early metal's d and 0.7 for a metal's p."}, "notes": ["Our DFT code projects the states on free atoms' orbitals, made orthogonal by Löwdin's method, and our own script averages over energy, so counts and shares are approximate.", "A shell's centre is the mean energy of the middle 80% of its filled states, over all its element's atoms, and its marks are the means around their 10% and 90% points. Its count includes its share of the bonds, so a formally empty shell has one too.", "Energies are from the valence-band top, and states are counted down to −12 eV, or −17 for Cm 6d, Br 4p and Cl 3p. A shell may have gaps between its marks, so its centre is a mean and needn't be a level. Weight in a distant band can pull a mark far out, and the centre too.", "In reality the 5f states of Cm are much changed by spin–orbit coupling and by correlation, which are left out, so their figures are only a rough guide.", "The shares of the highest filled and the lowest empty state are means over any states that are degenerate with them. Those within 0.3 eV can differ, since a flatter band nearby can outweigh that state.", "The rest of the states lies in shells that aren't named, such as most elements' outer s, or in no orbital, as between the atoms. Most metals' empty p shells aren't projected on, so their neighbours' counts and shares take in part of that weight.", "The d shell of Cm is wide enough to take in part of the neighbours' states, so its weight in the filled states can be too high.", "These states are calculated without spin–orbit coupling, which would split Br 4p.", "The remaining notes are on the crystal's structure and ground state.", "Nearly all the compounds of Cm from which the hull is built are copies of like elements' compounds, so a missing competing phase is likelier than usual.", "The gap of a halide in r²SCAN+rVV10 is typically 25 to 35% too narrow, by our tests.", "With spin–orbit coupling a gap in r²SCAN+rVV10 is usually too narrow, so it needn't be nearer the real one than the gap without.", "r²SCAN+rVV10 can choose the wrong magnetic order, or give one to a crystal that really has none."], "structure": {"cell": {"a": 7.605, "b": 4.245, "c": 7.787, "beta": 118.64}, "sites": [["Cm", "1a", 0, 0, 0], ["Cm", "1b", 0.338, 0.5, 0.6687], ["Br", "1a", 0.0417, 0, 0.6302], ["Br", "1a", 0.3875, 0, 0.4218], ["Br", "1a", 0.5721, 0, 0.9566], ["Br", "1b", 0.9665, 0.5, 0.2539], ["Cl", "1b", 0.2579, 0.5, 0.0193], ["Cl", "1b", 0.7582, 0.5, 0.7466]], "relaxed_in": "r²SCAN+rVV10", "starting_structure": "a guess, made by putting other elements into another crystal's structure, with its cell estimated from like compounds, by learned potentials and a fit to DFT's volumes"}, "values": {"filled_shells": {"Cm 6d": {"electrons_per_atom": 1.7, "centre_eV": null, "lower_mark_eV": null, "upper_mark_eV": -0.8}, "Cm 5f": {"electrons_per_atom": 7.1, "centre_eV": -2.06, "lower_mark_eV": -2.5, "upper_mark_eV": -1.3}, "Br 4p": {"electrons_per_atom": 5.3, "centre_eV": -1.58, "lower_mark_eV": -3.3, "upper_mark_eV": -0.3}, "Cl 3p": {"electrons_per_atom": 5.4, "centre_eV": -2.24, "lower_mark_eV": -3.6, "upper_mark_eV": -0.6}}, "shares_within_0.3_eV_of_the_valence_band_top_percent": {"Br 4p": 78, "Cl 3p": 15, "Cm 5f": 4, "Cm 6d": 2, "the rest": 1}, "shares_within_0.3_eV_of_the_conduction_band_bottom_percent": {"Cm 5f": 96, "Cm 6d": 1, "Br 4p": 1, "the rest": 1}, "shares_of_the_highest_filled_state_percent": {"Br 4p": 84, "Cl 3p": 14, "Cm 6d": 1, "the rest": 1}, "shares_of_the_lowest_empty_state_percent": {"Cm 5f": 92, "Cm 6d": 4, "Br 4p": 1, "the rest": 2}}, "ground_state": {"method": "r²SCAN+rVV10", "program": "our DFT code", "energy_above_hull_meV_per_atom": 10, "magnetic_order": "antiferromagnetic"}, "notes_on_the_results": {"notes": ["Part of Cm 6d lies far down, among the s bands, which pull its lower mark down to −13.9 eV, and can pull its centre too, which comes out at −4.09 eV, so neither is given as a value."]}, "run_times": {"this_property": ["Our DFT code, r²SCAN+rVV10 single point with density of states (16 atoms, 48 k-points, 504-point k-mesh for the density of states, spin-polarised): 3.3 min on 16 vCPUs (Intel Xeon)."]}}